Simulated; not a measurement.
{"formula": "BaPdZnSi2", "space_group": "I-4m2", "property": "plasma frequency and Fermi velocity", "method": {"name": "r²SCAN", "program": "The DFT code and BoltzTraP2 26.3.1", "known_error": "In our tests on 28 metals, its plasma frequencies missed the measured ones by 13% in the median and were mostly too high, most of all in the magnets Fe and FeSn, at 1.7 and 2.6 times the measured."}, "notes": ["BoltzTraP2 interpolated the bands from 180 irreducible k-points. The sums over the Fermi surface are at 300 K, without spin–orbit coupling. The plasma frequency is Drude's, unscreened. All electrons are taken to have one mean free path λ, which isn't calculated. Correlations that make electrons heavier are left out."], "values": {"plasma_frequency_eV": 4.9, "rms_fermi_velocity_1e5_m_per_s": 6.95, "resistivity_times_mean_free_path_1e-16_ohm_m2": 14.6, "lowest_plasma_frequency_eV": 4.73, "highest_plasma_frequency_eV": 5.23, "resistivity_times_mean_free_path_along_best_axis_1e-16_ohm_m2": 13.2, "resistivity_times_mean_free_path_along_worst_axis_1e-16_ohm_m2": 15.4}, "structure": {"cell": {"a": 4.4, "c": 10.336}, "sites": [["Ba", "2a", 0, 0, 0], ["Pd", "2c", 0, 0.5, 0.25], ["Zn", "2d", 0, 0.5, 0.75], ["Si", "4e", 0, 0, 0.3773]], "relaxed_in": "r²SCAN", "starting_structure": "a guess, made by putting other elements into a known structure and scaling its cell"}, "ground_state": {"method": "r²SCAN", "program": "dft", "energy_above_hull_meV_per_atom": 68, "magnetic_order": "none"}, "notes_on_the_results": {"notes": ["The plasma frequency is 4.73 eV in the ab plane and 5.23 along c, with a root mean square of 4.90. On their own k-mesh, these sums have 0.38 states per eV and atom at the Fermi level.", "The resistivity times λ is 15.4 × 10⁻¹⁶ Ω m² in the ab plane and 13.2 along c, with a harmonic mean of 14.6."]}, "run_times": {"this_property": ["r²SCAN single point with band energies, 3 runs (5 atoms, 512 k-points): from 14 s (bands at 89 k-points) to 26 s (bands at 320 k-points) on 4 vCPUs (AMD EPYC), summing to 60 s.", "BoltzTraP2, band interpolation and Boltzmann transport, 2 runs (5 atoms, 3 bands): 6 s (89 irreducible k-points) and 6 s (180 irreducible k-points) on 4 vCPUs (AMD EPYC).", "Together these used 4.8 vCPU-minutes."]}}